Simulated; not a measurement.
{"formula": "MgZn(SO4)2", "space_group": "P2_1/c", "property": "lattice thermal conductivity", "of": {"temperature_K": 300}, "method": {"name": "harmonic phonons by finite displacements in r²SCAN", "program": "Our DFT code for the forces and phonopy 4.13 for the interpolation, with our own scripts for the force constants and sums", "known_error": "In our tests of r²SCAN, 11 of 136 crystals with a measured structure had an imaginary mode, and in 7 crystals whose lowest mode was at 20i to 73i cm⁻¹, VASP's lay within 9 cm⁻¹ of it."}, "notes": ["The remaining notes are on the crystal's structure and ground state.", "The gap in r²SCAN is typically 20 to 30% too narrow, by our tests."], "caution": "Some of these results are doubtful; see the notes after them.", "structure": {"cell": {"a": 4.77, "b": 8.606, "c": 8.081, "beta": 124.26}, "sites": [["Mg", "2a", 0, 0, 0], ["Zn", "2d", 0.5, 0, 0.5], ["S", "4e", 0.2817, 0.1784, 0.7535], ["O", "4e", -0.0063, 0.1248, 0.7611], ["O", "4e", 0.2334, 0.1218, 0.5674], ["O", "4e", 0.2898, 0.1473, 0.2461], ["O", "4e", 0.399, 0.6276, 0.5671]], "relaxed_in": "r²SCAN", "starting_structure": "a guess, made by putting other elements into another crystal's structure, and relaxing or resizing it with learned potentials"}, "values": {"conductivity_W_per_m_K": null}, "ground_state": {"method": "r²SCAN", "program": "our DFT code", "energy_above_hull_meV_per_atom": 2, "magnetic_order": "none"}, "notes_on_the_results": {"notes": ["No conductivity was calculated, since the Boltzmann equation needs every phonon to be real.", "There are imaginary modes at 5 of the 8 wavevectors that were calculated. The lowest calculated mode is 45i cm⁻¹ at Γ. It has 86% of its kinetic energy on Zn. Zn moves furthest. So the crystal would distort at 0 K, unless zero-point motion prevents it. Heat can make such a structure stable, which harmonic phonons can't show."]}, "run_times": {"this_property": ["Our DFT code, r²SCAN single point (24 atoms, 48 k-points): 17 s on 4 vCPUs (AMD EPYC).", "Our DFT code, r²SCAN single point, 171 runs: from 7 s (24 atoms, 48 k-points) to 28 s (48 atoms, 24 k-points) on 16 vCPUs (AMD EPYC), summing to 43 min.", "Our DFT code, r²SCAN DFPT permittivity and Born charges with their ground state (24 atoms, 36 k-points, further k-points of its own for the field's response): 25 s on 16 vCPUs (AMD EPYC).", "phonopy, phonon spectrum and thermal properties from given force constants (24 atoms): 9 s on 4 vCPUs (AMD EPYC).", "phonopy, phonon density of states from given force constants (24 atoms): 4 s on 4 vCPUs (AMD EPYC).", "Together these used 12 vCPU-hours."]}}